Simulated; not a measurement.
{"material": "P4/nmm Bi₂OS₂(001) on I-4 ZnAl₂Se₄(100)", "family": "junctions of semiconductors and insulators", "design": {"substrate": "ZnAl2Se4", "film": "Bi2OS2", "fit": 1}, "method": "One abrupt interface between two stoichiometric slabs in vacuum, at 0 K, with the film strained to the substrate. Indices are on the axes of each space group's standard setting. Each crystal was relaxed beforehand in r²SCAN+rVV10 in VASP. The learned potential PET-MAD ranked its faces and endings, and with D3 chose the arrangement, and but for magnetic metals and some other magnets set the film's thinning and inner displacements and each slab's far face, which DFT holds as they are. r²SCAN+rVV10 in our DFT code (PAW, 480 eV, dipole correction) relaxed up to 6 Å on each side of the interface, and the same atoms of each slab alone, for up to three pairs of endings. The values are those of the pair with the highest work of separation less the cost of its two cuts, which is the potential's less what the bare slabs gain in DFT. Band edges are those of the unstrained bulk crystals in HSE06, plus any spin–orbit shift, lined up by the atoms' potentials in each slab's middle, and followed to the interface along any field there. The spin–orbit shifts of Bi₂OS₂ are HSE06's own, on that build. They're how far the whole zone's edges move, against the mean potential, when the coupling is turned on. The spin–orbit shifts of ZnAl₂Se₄ are from r²SCAN in VASP.", "check_against_measurements": {"summary": "The valence offsets were compared with published measurements on 103 pairs, whatever face was measured, and the conduction offsets on 40, many of them derived from measured gaps. They were 0.91 and 0.93 eV off (root mean square). Half of the valence offsets were within 0.38 eV, but 19 missed by over 1 eV, and the worst by 3.9 eV. Sorted afterwards, those with a face that is said to be made neutral by a partly filled plane, or with a warning of a field, did no better than predicting no change, and those with a gap of over 6 eV were about 1.2 eV off. The work and the dipole are unchecked. About a fifth of the library was added after this comparison: most of its magnets, ordered alloys and semimetals, every crystal of over 24 atoms, and those with Pr, Nd or a noble gas.", "properties": {"valence offset": {"bar": "missed, with a mean error in a change of 0.92 eV, against a bar of 0.35 and 1.76 for predicting no change", "least_change_taken_as_resolved": "0.95 eV"}, "conduction offset": {"bar": "missed, with a mean error in a change of 0.70 eV, against a bar of 0.35 and 1.42 for predicting no change", "least_change_taken_as_resolved": "0.95 eV"}}}, "known_limit": "Our DFT code often warns that a k-mesh, which is shifted off Γ, lacks the crystal's symmetry. For 107 bulk crystals with that warning, the HSE06 gaps were within 0.1 eV of VASP's. Its effect on the slabs is untested.", "warnings": ["Nothing tests how far the two crystals would react in time, or whether this interface could be grown. Other faces, endings or oxygen contents can give very different values."], "caution": "Some of these results are doubtful; see the notes after them.", "substrate": {"formula": "ZnAl2Se4", "space_group": "I-4", "lattice_lengths_A": [5.543, 5.543, 10.852], "face": "(100)", "cells_in_the_ending": 1, "outer_planes_before_relaxing": "Se₂, ZnAl₂ at 1.5 Å, Se₄ at 2.8 Å (the cut goes through a plane of Se₄, and leaves it partly filled, with Se₂)", "on_the_relaxed_bare_face": "each element's outermost atom lies at a depth of 0.0 Å for Se, 1.3 Å for Al and 1.8 Å for Zn", "hse06_gap_eV": 3.23, "r2scan_rvv10_gap_without_spin_orbit_coupling_eV": 2.89, "spin_orbit_coupling_included": true, "bare_ionisation_energy_eV": 7.28, "bare_electron_affinity_eV": 4.05}, "film": {"formula": "Bi2OS2", "space_group": "P4/nmm", "lattice_lengths_A": [3.951, 3.951, 13.92], "face": "(001)", "cells_in_the_ending": 1, "outer_planes_before_relaxing": "S, Bi at 0.4 Å, S at 2.9 Å", "on_the_relaxed_bare_face": "each element's outermost atom lies at a depth of 0.0 Å for S, 0.4 Å for Bi and 5.6 Å for O", "note": "The lattice lengths are the unstrained crystal's, and the bare levels the strained film's.", "hse06_gap_eV": 0.66, "r2scan_rvv10_gap_without_spin_orbit_coupling_eV": 1.16, "spin_orbit_coupling_included": true, "bare_ionisation_energy_eV": 5.38, "bare_electron_affinity_eV": 4.72}, "fit": "4 cells of Bi₂OS₂(001) on 1 of ZnAl₂Se₄(100), with [110] along [010], in 60.2 Å² and 129 atoms; the film is strained by −0.8% and −2.9% in the plane and +1.8% along its normal", "values": {"valence_offset_eV": 1.13, "conduction_offset_eV": -1.44, "work_of_separation_J_per_m2": 0.2, "shortest_distance_across_A": 2.35, "interface_dipole_eV": -0.77, "alignment": "straddling (type I), with the lower conduction edge in Bi₂OS₂ and the higher valence edge in Bi₂OS₂"}, "standard_errors": {}, "definitions": {"valence_offset_eV": "The film's valence edge less the substrate's.", "conduction_offset_eV": "The film's conduction edge less the substrate's.", "work_of_separation_J_per_m2": "The energy to part the interface into two relaxed slabs, with the film still strained.", "shortest_distance_across_A": "The shortest distance between an atom of the substrate and one of the film.", "interface_dipole_eV": "How far joining raises the film's levels against the substrate's, from where a common vacuum level puts them."}, "search": ["the learned potential PET-MAD, with D3's dispersion, relaxed 32 placings, and has a work of separation of 0.23 J/m² for this one", "ZnAl₂Se₄ ends, before relaxing and in one cell of its face, in Se₂, ZnAl₂ at 1.5 Å, Se₄ at 2.8 Å (the cut goes through a plane of Se₄, and leaves it partly filled, with Se₂)", "Bi₂OS₂ ends, before relaxing and in one cell of its face, in S, Bi at 0.4 Å, S at 2.9 Å"], "other_endings": [], "bonding": "shortest distance across 2.35 Å (S–Al, the film's atom first); contacts within 1.17 times their covalent radii and 0.7 Å of both atoms' shortest: S–Al 1.7 per nm² at 2.35 Å", "structure": {"cell_A": [[5.543, 0.0, 0.0], [0.0, 10.852, 0.0], [0.0, 0.0, 60.48]], "symbols": "Se Se Zn Al Al Se Se Se Se Zn Al Al Se Se Se Se Zn Al Al Se Se Se Se Zn Al Al Se Se Se Se Zn Al Al Se Se Se Se Zn Al Al Se Se Se Se Zn Al Al Se Se S Bi S Bi O O Bi S Bi S S Bi S Bi O O Bi S Bi S S Bi S Bi O O Bi S Bi S S Bi S Bi O O Bi S Bi S S Bi S Bi O O Bi S Bi S S Bi S Bi O O Bi S Bi S S Bi S Bi O O Bi S Bi S S Bi S Bi O O Bi S Bi S", "substrate_atoms": 49, "positions_from_the_learned_potential_A": [[1.46, 1.28, 6.78], [4.11, 4.14, 6.89], [0.35, 0.46, 8.61], [5.17, 4.98, 8.71], [2.74, 2.65, 8.12], [4.13, 6.88, 9.67], [1.45, 9.42, 9.72], [1.42, 3.95, 9.78], [4.1, 1.47, 9.82], [2.76, 5.45, 11.17], [2.79, 10.84, 11.13], [0.01, 8.15, 11.15], [1.37, 1.41, 12.46], [4.23, 3.99, 12.52], [4.08, 9.42, 12.55], [1.4, 6.86, 12.61], [0.0, 0.0, 13.92], [5.54, 5.43, 13.92], [2.77, 2.71, 13.92], [4.14, 6.86, 15.23], [1.46, 9.42, 15.29], [1.31, 3.99, 15.32], [4.17, 1.43, 15.38], [2.77, 5.43, 16.69], [2.77, 0.0, 16.69], [0.0, 8.14, 16.69], [1.37, 1.43, 18.0], [4.23, 3.99, 18.06], [4.08, 9.42, 18.09], [1.4, 6.86, 18.15], [0.0, 0.0, 19.46], [0.0, 5.43, 19.46], [2.77, 2.71, 19.46], [4.13, 6.85, 20.8], [1.42, 9.33, 20.79], [1.33, 4.03, 20.88], [4.19, 1.41, 20.91], [2.69, 5.52, 22.31], [2.79, 10.74, 22.11], [5.54, 8.09, 22.26], [1.49, 1.45, 23.32], [4.28, 4.14, 23.55], [4.04, 9.36, 23.64], [1.32, 6.92, 23.88], [5.33, 0.34, 24.49], [5.52, 5.35, 25.2], [2.92, 2.67, 24.83], [1.53, 3.92, 26.2], [4.2, 1.34, 26.25], [0.09, 3.05, 53.7], [0.09, 5.76, 53.26], [0.09, 5.76, 50.76], [0.1, 3.05, 49.39], [4.25, 4.4, 48.11], [1.48, 4.4, 48.11], [0.09, 5.76, 46.83], [0.09, 3.05, 45.44], [0.09, 3.04, 42.92], [0.09, 5.76, 42.48], [0.09, 3.05, 39.57], [0.09, 5.76, 39.12], [0.09, 5.76, 36.61], [0.1, 3.05, 35.22], [4.25, 4.4, 33.94], [1.48, 4.4, 33.94], [0.09, 5.76, 32.66], [0.09, 3.14, 31.39], [5.34, 3.08, 28.84], [4.84, 5.99, 27.37], [0.09, 8.47, 53.7], [0.09, 0.34, 53.26], [0.09, 0.34, 50.76], [0.1, 8.47, 49.39], [4.25, 9.83, 48.11], [1.48, 9.83, 48.11], [0.09, 0.33, 46.83], [0.09, 8.47, 45.44], [0.09, 8.47, 42.92], [0.09, 0.33, 42.48], [0.09, 8.47, 39.57], [0.09, 0.33, 39.12], [0.09, 0.33, 36.61], [0.1, 8.47, 35.22], [4.25, 9.83, 33.94], [1.48, 9.83, 33.94], [0.09, 0.33, 32.66], [0.04, 8.38, 31.1], [5.3, 8.66, 28.63], [0.03, 0.47, 29.28], [2.87, 5.76, 53.7], [2.86, 8.48, 53.26], [2.87, 8.48, 50.76], [2.87, 5.76, 49.39], [1.48, 7.12, 48.11], [4.25, 7.12, 48.11], [2.86, 8.47, 46.83], [2.86, 5.76, 45.44], [2.86, 5.76, 42.92], [2.86, 8.47, 42.48], [2.86, 5.76, 39.57], [2.86, 8.47, 39.12], [2.86, 8.47, 36.61], [2.87, 5.76, 35.22], [1.48, 7.12, 33.94], [4.25, 7.12, 33.94], [2.86, 8.47, 32.66], [2.92, 5.89, 31.08], [2.42, 5.86, 28.58], [2.26, 8.49, 27.99], [2.87, 0.34, 53.7], [2.86, 3.05, 53.26], [2.87, 3.05, 50.76], [2.87, 0.34, 49.39], [1.48, 1.69, 48.11], [4.25, 1.69, 48.11], [2.86, 3.05, 46.83], [2.86, 0.33, 45.44], [2.86, 0.33, 42.92], [2.86, 3.05, 42.48], [2.86, 0.33, 39.57], [2.86, 3.05, 39.12], [2.86, 3.05, 36.61], [2.87, 0.34, 35.22], [1.48, 1.69, 33.94], [4.25, 1.69, 33.94], [2.86, 3.05, 32.66], [2.86, 0.27, 31.43], [2.64, 0.42, 28.93], [2.78, 3.03, 29.32]], "relaxed_positions_A": [[1.46, 1.28, 6.78], [4.11, 4.14, 6.89], [0.35, 0.46, 8.61], [5.17, 4.98, 8.71], [2.74, 2.65, 8.12], [4.13, 6.88, 9.67], [1.45, 9.42, 9.72], [1.42, 3.95, 9.78], [4.1, 1.47, 9.82], [2.76, 5.45, 11.17], [2.79, 10.84, 11.13], [0.01, 8.15, 11.15], [1.37, 1.41, 12.46], [4.23, 3.99, 12.52], [4.08, 9.42, 12.55], [1.4, 6.86, 12.61], [0.0, 0.0, 13.92], [5.54, 5.43, 13.92], [2.77, 2.71, 13.92], [4.14, 6.86, 15.23], [1.46, 9.42, 15.29], [1.31, 3.99, 15.32], [4.17, 1.43, 15.38], [2.77, 5.43, 16.69], [2.77, 0.0, 16.69], [0.0, 8.14, 16.69], [1.37, 1.43, 18.0], [4.23, 3.99, 18.06], [4.08, 9.42, 18.09], [1.4, 6.86, 18.15], [0.0, 0.0, 19.46], [0.0, 5.43, 19.46], [2.77, 2.71, 19.46], [4.12, 6.85, 20.79], [1.42, 9.32, 20.78], [1.33, 4.03, 20.87], [4.19, 1.41, 20.91], [2.69, 5.51, 22.32], [2.78, 10.73, 22.11], [5.54, 8.08, 22.26], [1.48, 1.46, 23.3], [4.28, 4.13, 23.53], [4.05, 9.36, 23.63], [1.32, 6.91, 23.87], [5.34, 0.35, 24.5], [5.51, 5.33, 25.2], [2.92, 2.66, 24.83], [1.54, 3.92, 26.19], [4.2, 1.34, 26.25], [0.09, 3.08, 53.77], [0.08, 5.8, 53.32], [0.09, 5.8, 50.82], [0.1, 3.08, 49.45], [4.25, 4.44, 48.17], [1.48, 4.44, 48.17], [0.09, 5.79, 46.89], [0.09, 3.08, 45.5], [0.09, 3.08, 42.99], [0.09, 5.79, 42.54], [0.09, 3.08, 39.63], [0.09, 5.79, 39.18], [0.09, 5.79, 36.67], [0.1, 3.08, 35.28], [4.25, 4.44, 34.0], [1.48, 4.44, 34.0], [0.09, 5.79, 32.72], [0.08, 3.16, 31.4], [5.37, 3.1, 28.88], [4.82, 5.99, 27.35], [0.09, 8.51, 53.77], [0.08, 0.37, 53.32], [0.09, 0.37, 50.82], [0.1, 8.51, 49.45], [4.25, 9.86, 48.17], [1.48, 9.86, 48.17], [0.09, 0.37, 46.89], [0.09, 8.51, 45.5], [0.09, 8.5, 42.99], [0.09, 0.37, 42.54], [0.09, 8.51, 39.63], [0.09, 0.37, 39.18], [0.09, 0.37, 36.67], [0.1, 8.51, 35.28], [4.25, 9.86, 34.0], [1.48, 9.86, 34.0], [0.09, 0.37, 32.72], [0.07, 8.44, 31.22], [5.32, 8.65, 28.75], [0.03, 0.47, 29.27], [2.86, 5.8, 53.77], [2.86, 8.51, 53.32], [2.86, 8.51, 50.82], [2.87, 5.8, 49.45], [1.48, 7.15, 48.17], [4.25, 7.15, 48.17], [2.86, 8.51, 46.89], [2.86, 5.79, 45.5], [2.86, 5.79, 42.99], [2.86, 8.51, 42.54], [2.86, 5.79, 39.63], [2.86, 8.51, 39.18], [2.86, 8.51, 36.67], [2.87, 5.8, 35.28], [1.48, 7.15, 34.0], [4.25, 7.15, 34.0], [2.86, 8.51, 32.72], [2.93, 5.93, 31.09], [2.42, 5.84, 28.6], [2.25, 8.49, 28.03], [2.86, 0.37, 53.77], [2.86, 3.08, 53.32], [2.86, 3.08, 50.82], [2.87, 0.37, 49.45], [1.48, 1.73, 48.17], [4.25, 1.72, 48.17], [2.86, 3.08, 46.89], [2.86, 0.37, 45.5], [2.86, 0.37, 42.99], [2.86, 3.08, 42.54], [2.86, 0.37, 39.63], [2.86, 3.08, 39.18], [2.86, 3.08, 36.67], [2.87, 0.37, 35.28], [1.48, 1.73, 34.0], [4.25, 1.72, 34.0], [2.86, 3.08, 32.72], [2.85, 0.3, 31.47], [2.68, 0.43, 28.97], [2.78, 3.04, 29.3]], "largest_force_eV_per_A": 0.027}, "notes_on_the_results": {"warnings": ["ZnAl₂Se₄'s bare levels, and so the dipole, are those of its partly filled plane, and may be far from a real surface's. So may the line-up, where the crystals hardly bond.", "The joined cell has rearranged, moving an atom of S in Bi₂OS₂ by 1.3 Å, and another search could end elsewhere.", "The comparison with measurements had no search of the whole zone, and took every spin–orbit shift from r²SCAN, so it doesn't test how the edges of Bi₂OS₂ are found here."]}, "run_times": ["structure search with the learned potential PET-MAD and D3 (129 atoms): 194 s on 16 vCPUs (AMD EPYC).", "r²SCAN+rVV10 potentials and edges of a bulk crystal in our DFT code, 2 runs (7 to 10 atoms): 5 to 7 s each on 16 vCPUs (AMD EPYC).", "HSE06 band edges of a bulk crystal in our DFT code, 2 runs (7 to 10 atoms): 9 to 12 s each on 16 vCPUs (AMD EPYC).", "r²SCAN+rVV10 relaxation of a slab in our DFT code, 3 runs (49 to 129 atoms): 32 to 505 s each on 16 vCPUs (AMD EPYC, Intel Xeon).", "r²SCAN+rVV10 single point of a slab in our DFT code, 3 runs (49 to 129 atoms): 20 to 143 s each on 16 vCPUs (AMD EPYC).", "HSE06 band edges of ZnAl₂Se₄, at listed points and over the zone, in our DFT code (7 atoms): 13 s on 16 vCPUs (AMD EPYC).", "HSE06 band edges of Bi₂OS₂, at listed points and over the zone, in our DFT code (10 atoms): 23 s on 16 vCPUs (Intel Xeon).", "HSE06 band edges of Bi₂OS₂ over the zone, without and with spin–orbit coupling, each started from r²SCAN, in our DFT code (10 atoms): 63 s on 16 vCPUs (Intel Xeon)."]}